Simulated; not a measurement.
{"property": "local vibrational modes of a defect", "host": "hexagonal La₂O₃", "formula": "La2O3", "defect": "Si on a site of La paired with an interstitial H", "symbol": "Si_La–H_i", "charge": "0", "space_group_of_the_host": "P-3m1", "series": ["Local modes of an interstitial H paired with another defect, in hexagonal La₂O₃", "Local modes of Si_La–H_i in hexagonal La₂O₃, by charge", "Local modes of Si_La–H_i(0) across hosts"], "method": "Every value is calculated by DFT, and not measured, in the plane-wave PAW program VASP 6.6.1, and is in the meta-GGA r²SCAN unless it's under another method's name. The cell has 120 sites, on the lattice of r²SCAN in our DFT code, with one mean-value k-point, a cutoff of 500 eV and the PAW files H_GW, La_GW, O_GW_new and Si. Each run began with a rough one in PBEsol. The form and spin that it starts from were the lowest at this charge in HSE06, in a search of many sites, shapes and spins in our DFT code, on an earlier build, in which this charge is stable for some Fermi levels. That leaves out states whose carrier spreads into the host's bands. Such a search misses a lower form in about 4% of cases. r²SCAN relaxed that start, and moved each light atom (H#1 and Si#2) by ±0.02 Å along three axes. The other force constants began as the perfect supercell's in r²SCAN, with guessed springs for new bonds. Those that a local mode needs were then calculated, by further moves along it, until at least 95% of it lay along calculated moves. That analysis is by our own code. To compare methods, r²SCAN, the screened hybrid HSE06 and the GGAs PBEsol and RPBE were each set to relax the defect in a cell of 70 sites with one k-point, and to move it there along the highest of those modes, up to three (only the highest of a degenerate set), allowing for a small change in their shape. All keep that one lattice. Each method's own would change its values. There is no dispersion term, spin–orbit coupling, temperature or zero-point expansion of the lattice.", "lab_check": "For modes of H, r²SCAN passed a check against 43 measured lines, mostly stretches, in Si, Ge, III–V and II–VI compounds and oxides. Taking the anharmonic fundamental where one is given, it was 3.3% off on average and 12% at worst, and its changes between defects in one host were 15% off, with the right sign in all 61 that were over 3%. Ten of those stretches have only a harmonic value, which was 5% too high on average. With the same anharmonic shifts, HSE06 was about 4% off (mostly too high), PBEsol 6% (mostly too low) and RPBE 3%. For modes of heavier atoms, r²SCAN passed a check against 45 measured lines in semiconductors, with none in an oxide. It found no mode for one. Its harmonic values of the rest were 2.0% off on average and 9% at worst, and its changes between defects in one host were 8% off, with the right sign in 269 of the 270 that were over 3%. HSE06 was about 2% off, and PBEsol and RPBE 3 to 4% too low. Over both H and heavier atoms, 45 isotope shifts were 4.6% off. Most of the measured lines were read in abstracts, reviews and tables, and no mode in a gap of the host's bands was among them.", "known_error": "Most defects' modes in such crystals differ by under 3% between this cell and a smaller one. But among those for which the smaller was given up, as here, they differed by up to 15%, and no cell larger than this one was tried. Harder PAW files at 950 eV changed 115 defects' modes by 0.5% on average and 7% at most. Moving every atom changed three defects' by at most 0.2%. A mode near a band's edge can count as local in one cell and not in another, and one can be missed if it's weakly localised, above all in a gap, or if it lies mostly on a displaced neighbour. Under 1,000 cm⁻¹ HSE06's values, which come from its forces, are now and then rough. ", "definitions": "A local mode here lies outside the perfect crystal's phonon bands (over 1% above their top, or in a gap and 2.5% clear of them), and has at least 30% of its kinetic energy on the light atoms and their neighbours. The defect's other atoms may have modes of their own, which are given apart, and only where they were calculated and lie over 2% above the bands. The point group is that of the atoms within about 3 Å of the defect, to 0.05 Å. Modes that it makes degenerate are given as one, at their mean, since the cell's shape and its k-points can split them, and can lower the point group too. Wavenumbers are harmonic unless they're called anharmonic, and are for each element's commonest isotope. Whether a mode shows in infrared absorption or Raman scattering isn't calculated. A light atom's force constants and own wavenumbers are with every other atom held, along its three principal axes, and aren't lines of a spectrum. Its quartiles are those of the wavenumbers among which its kinetic energy along that axis is shared once all atoms move. Inside the host's bands these are rough, since they rest mostly on the perfect crystal's force constants, and are no sharp lines. A small v is a vacancy.", "notes": ["A smaller cell, of 70 sites, was tried first and given up. A light atom's bond came out 1.2% off the search's.", "PBEsol has no values, as by our test it relaxed to another structure, or put the unpaired electrons elsewhere."], "structure_in_r²SCAN": {"shape": "One H lies between the sites, with 4 La at 2.45 to 2.88 Å and 7 O at 2.51 to 2.89 Å. One Si lies 0.91 Å from a 7-fold site of La, with 4 O at 1.64 to 1.68 Å. Those two atoms are 4.20 Å apart.", "point_group": "Cs", "atoms_Å": {"H#1": "0.000 0.000 0.000", "Si#2": "0.000 4.182 0.434", "O#3": "1.398 4.988 0.753", "O#4": "-1.398 4.988 0.754", "O#5": "0.000 2.575 0.791", "O#6": "0.000 4.126 -1.243", "La#7": "1.914 0.823 1.298", "La#8": "-1.914 0.823 1.298", "La#9": "0.000 1.740 -1.802", "O#10": "2.055 0.839 -1.163", "O#11": "-2.056 0.839 -1.163", "O#12": "2.044 -1.505 0.735", "O#13": "-2.044 -1.505 0.735", "O#14": "0.000 -0.220 2.820", "La#15": "0.000 -2.569 1.306", "O#16": "0.000 -2.670 -1.105", "La#17": "1.953 -1.478 -1.690"}, "largest_force_left_eV/Å": 0.009}, "electrons_in_r²SCAN": {"net_spin_μB": 0, "least_gap_within_one_spin_at_the_k_point_eV": 3.81, "energies_of_other_net_spins_above_it_unrelaxed_with_70_sites_and_one_k_point_eV": {"2 μB": 4.14}}, "top_of_the_host's_phonon_bands_in_r²SCAN": "552 cm⁻¹, from the force constants of a perfect cell of 120 sites. Those lack the long-range field of the longest longitudinal optical waves, which may lie higher, or in a gap. Without that field a gap among the optical bands can also close, and a mode in it then isn't listed.", "local_modes": [{"r²SCAN_wavenumber_cm⁻¹": 1105, "degeneracy": 1, "lies": "100% above the host's phonon bands", "shares_of_its_kinetic_energy": {"H#1": 0.97}, "moves_for_a_longest_of_1": {"H#1": "1.00 0.00 0.00"}, "changes_of_bonds_with_those_moves": {"H#1–La#8": 0.78, "H#1–La#7": -0.78, "H#1–O#10": -0.84, "H#1–O#11": 0.84, "H#1–O#12": -0.79, "H#1–O#13": 0.79, "H#1–La#17": -0.66}, "direction_of_H#1's_move": "90° from the c axis", "isotopes_in_r²SCAN": [{"change": "D in place of H at H#1", "wavenumber_cm⁻¹": 794, "shift_cm⁻¹": -311.7, "ratio_of_H's_to_D's": 1.393}], "by_method_with_70_sites_and_one_k_point_cm⁻¹": {"r²SCAN": 1091, "HSE06": 1089, "RPBE": 1066}, "methods'_range_as_%_of_their_mean": 2.3}, {"r²SCAN_wavenumber_cm⁻¹": 915, "degeneracy": 1, "lies": "66% above the host's phonon bands", "shares_of_its_kinetic_energy": {"H#1": 0.84, "Si#2": 0.05, "O#5": 0.04}, "moves_for_a_longest_of_1": {"H#1": "0.00 -0.72 0.70", "O#5": "0.00 0.06 0.00"}, "changes_of_bonds_with_those_moves": {"H#1–La#8": -0.13, "H#1–La#7": -0.13, "H#1–La#9": 1.0, "H#1–O#10": 0.59, "H#1–O#11": 0.59, "H#1–O#12": -0.62, "H#1–O#13": -0.62, "H#1–O#5": 0.53, "H#1–O#14": -0.77, "H#1–La#15": -0.95, "H#1–O#16": -0.4}, "direction_of_H#1's_move": "46° from the c axis", "isotopes_in_r²SCAN": [{"change": "D in place of H at H#1", "wavenumber_cm⁻¹": 670, "shift_cm⁻¹": -245.0, "ratio_of_H's_to_D's": 1.366}, {"change": "³⁰Si in place of ²⁸Si at Si#2", "wavenumber_cm⁻¹": 914, "shift_cm⁻¹": -1.0}, {"change": "¹⁸O in place of ¹⁶O at O#5", "wavenumber_cm⁻¹": 913, "shift_cm⁻¹": -1.3}], "by_method_with_70_sites_and_one_k_point_cm⁻¹": {"r²SCAN": 895, "HSE06": 899, "RPBE": 881}, "methods'_range_as_%_of_their_mean": 2.1}, {"r²SCAN_wavenumber_cm⁻¹": 886, "degeneracy": 1, "lies": "60% above the host's phonon bands", "motion": "It's shared by H#1 and Si#2.", "shares_of_its_kinetic_energy": {"Si#2": 0.35, "O#5": 0.32, "H#1": 0.2, "O#4": 0.05, "O#3": 0.05}, "moves_for_a_longest_of_1": {"H#1": "0.00 -0.07 -1.00", "Si#2": "0.00 -0.25 0.02", "O#3": "0.09 0.07 0.03", "O#4": "-0.10 0.08 0.03", "O#5": "0.00 0.31 -0.09"}, "changes_of_bonds_with_those_moves": {"H#1–La#8": 0.55, "H#1–La#7": 0.55, "H#1–La#9": -0.67, "H#1–O#10": -0.46, "H#1–O#11": -0.46, "H#1–O#12": 0.25, "H#1–O#13": 0.25, "H#1–O#5": 0.63, "H#1–O#14": 1.02, "H#1–La#15": 0.39, "H#1–O#16": -0.45, "H#1–La#17": -0.6, "Si#2–O#3": 0.24, "Si#2–O#4": 0.25, "Si#2–O#5": -0.57}, "direction_of_Si#2's_move": "86° from the c axis", "isotopes_in_r²SCAN": [{"change": "D in place of H at H#1", "wavenumber_cm⁻¹": 880, "shift_cm⁻¹": -5.1, "ratio_of_H's_to_D's": 1.006}, {"change": "³⁰Si in place of ²⁸Si at Si#2", "wavenumber_cm⁻¹": 875, "shift_cm⁻¹": -10.6}, {"change": "¹⁸O in place of ¹⁶O at O#5", "wavenumber_cm⁻¹": 871, "shift_cm⁻¹": -14.6}], "by_method_with_70_sites_and_one_k_point_cm⁻¹": {"r²SCAN": 872, "HSE06": 882, "RPBE": 846}, "methods'_range_as_%_of_their_mean": 4.1}, {"r²SCAN_wavenumber_cm⁻¹": 879, "degeneracy": 1, "lies": "59% above the host's phonon bands", "shares_of_its_kinetic_energy": {"Si#2": 0.47, "O#3": 0.26, "O#4": 0.25}, "moves_for_a_longest_of_1": {"H#1": "-0.07 0.00 -0.05", "Si#2": "-1.00 -0.01 0.00", "O#3": "0.84 0.45 0.22", "O#4": "0.83 -0.44 -0.22", "O#5": "0.06 0.02 0.00"}, "changes_of_bonds_with_those_moves": {"Si#2–O#3": 1.83, "Si#2–O#4": -1.8}, "direction_of_Si#2's_move": "90° from the c axis", "isotopes_in_r²SCAN": [{"change": "³⁰Si in place of ²⁸Si at Si#2", "wavenumber_cm⁻¹": 866, "shift_cm⁻¹": -13.9}]}, {"r²SCAN_wavenumber_cm⁻¹": 805, "degeneracy": 1, "lies": "46% above the host's phonon bands", "shares_of_its_kinetic_energy": {"O#3": 0.27, "O#4": 0.27, "H#1": 0.21, "O#5": 0.11, "O#6": 0.07, "Si#2": 0.05}, "moves_for_a_longest_of_1": {"H#1": "0.00 -0.79 -0.61", "Si#2": "0.00 0.08 0.05", "O#3": "-0.23 -0.14 -0.08", "O#4": "0.23 -0.14 -0.08", "O#5": "0.00 0.18 -0.05", "O#6": "0.00 0.00 0.14"}, "changes_of_bonds_with_those_moves": {"H#1–La#8": 0.59, "H#1–La#7": 0.59, "H#1–La#9": 0.11, "H#1–O#12": -0.3, "H#1–O#13": -0.3, "H#1–O#5": 1.09, "H#1–O#14": 0.56, "H#1–La#15": -0.42, "H#1–O#16": -1.0, "H#1–La#17": -0.74, "Si#2–O#3": -0.33, "Si#2–O#4": -0.33, "Si#2–O#5": -0.12}, "direction_of_H#1's_move": "52° from the c axis", "isotopes_in_r²SCAN": [{"change": "D in place of H at H#1", "wavenumber_cm⁻¹": 800, "shift_cm⁻¹": -4.5, "ratio_of_H's_to_D's": 1.006}, {"change": "³⁰Si in place of ²⁸Si at Si#2", "wavenumber_cm⁻¹": 804, "shift_cm⁻¹": -1.2}]}, {"r²SCAN_wavenumber_cm⁻¹": 792, "degeneracy": 1, "lies": "43% above the host's phonon bands", "shares_of_its_kinetic_energy": {"O#6": 0.4, "H#1": 0.32, "Si#2": 0.16, "O#5": 0.06}, "moves_for_a_longest_of_1": {"H#1": "0.00 0.82 0.57", "Si#2": "0.00 -0.05 -0.12", "O#5": "0.00 0.10 -0.03", "O#6": "0.00 0.01 0.28"}, "changes_of_bonds_with_those_moves": {"H#1–La#8": -0.58, "H#1–La#7": -0.58, "H#1–La#9": -0.16, "H#1–O#12": 0.33, "H#1–O#13": 0.33, "H#1–O#5": -0.86, "H#1–O#14": -0.52, "H#1–La#15": 0.47, "H#1–O#16": 1.02, "H#1–La#17": 0.73, "Si#2–O#5": -0.13, "Si#2–O#6": -0.41}, "direction_of_H#1's_move": "55° from the c axis", "isotopes_in_r²SCAN": [{"change": "D in place of H at H#1", "no_value": "It then mixes with other modes, or no longer counts as local."}, {"change": "³⁰Si in place of ²⁸Si at Si#2", "wavenumber_cm⁻¹": 788, "shift_cm⁻¹": -3.7}, {"change": "¹⁸O in place of ¹⁶O at O#6", "wavenumber_cm⁻¹": 779, "shift_cm⁻¹": -12.7}]}, {"r²SCAN_wavenumber_cm⁻¹": 764, "degeneracy": 1, "lies": "38% above the host's phonon bands", "motion": "It's shared by H#1 and Si#2.", "shares_of_its_kinetic_energy": {"Si#2": 0.29, "H#1": 0.28, "O#6": 0.18, "O#5": 0.11, "O#3": 0.05, "O#4": 0.05}, "moves_for_a_longest_of_1": {"H#1": "0.00 0.73 0.69", "Si#2": "0.00 -0.04 0.19", "O#3": "-0.08 -0.05 -0.04", "O#4": "0.08 -0.05 -0.04", "O#5": "0.00 0.15 -0.06", "O#6": "0.00 0.00 -0.20"}, "changes_of_bonds_with_those_moves": {"H#1–La#8": -0.61, "H#1–La#7": -0.61, "H#1–O#11": 0.1, "H#1–O#12": 0.25, "H#1–O#13": 0.25, "H#1–O#5": -0.78, "H#1–O#14": -0.64, "H#1–La#15": 0.34, "H#1–O#16": 0.98, "H#1–La#17": 0.75, "Si#2–O#3": -0.12, "Si#2–O#4": -0.12, "Si#2–O#5": -0.24, "Si#2–O#6": 0.39}, "direction_of_Si#2's_move": "12° from the c axis", "isotopes_in_r²SCAN": [{"change": "D in place of H at H#1", "no_value": "It then mixes with other modes, or no longer counts as local."}, {"change": "³⁰Si in place of ²⁸Si at Si#2", "wavenumber_cm⁻¹": 756, "shift_cm⁻¹": -8.1}]}], "light_atoms_in_r²SCAN": [{"atom": "H#1", "neighbours_Å": {"La#8": 2.455, "La#7": 2.455, "La#9": 2.505, "O#10": 2.506, "O#11": 2.507, "O#12": 2.643, "O#13": 2.643, "O#5": 2.694, "O#14": 2.828, "La#15": 2.882, "O#16": 2.89, "La#17": 2.976}, "principal_axes": [{"axis": "-1.00 0.00 0.00", "force_constant_eV/Å²": 4.43, "own_wavenumber_cm⁻¹": 1093, "quartiles_cm⁻¹": [1110, 1110, 1110]}, {"axis": "0.00 -0.66 0.75", "force_constant_eV/Å²": 2.93, "own_wavenumber_cm⁻¹": 888, "quartiles_cm⁻¹": [910, 910, 910]}, {"axis": "0.00 0.75 0.66", "force_constant_eV/Å²": 2.19, "own_wavenumber_cm⁻¹": 770, "quartiles_cm⁻¹": [760, 790, 800]}], "harmonic_zero_point_energy_saved_by_D_meV": 49}, {"atom": "Si#2", "neighbours_Å": {"O#3": 1.645, "O#4": 1.645, "O#5": 1.646, "O#6": 1.678}, "principal_axes": [{"axis": "-1.00 0.02 0.00", "force_constant_eV/Å²": 44.3, "own_wavenumber_cm⁻¹": 656, "quartiles_cm⁻¹": [250, 550, 880]}, {"axis": "0.02 1.00 0.00", "force_constant_eV/Å²": 43.9, "own_wavenumber_cm⁻¹": 653, "quartiles_cm⁻¹": [280, 550, 890]}, {"axis": "0.00 0.00 1.00", "force_constant_eV/Å²": 33.6, "own_wavenumber_cm⁻¹": 571, "quartiles_cm⁻¹": [290, 490, 760]}]}], "bonds_by_method_with_70_sites_and_one_k_point_Å": {"mean from H#1 to La#8, La#7 and La#9": {"r²SCAN": 2.492, "HSE06": 2.49, "RPBE": 2.49}, "mean from Si#2 to O#3, O#4, O#5 and O#6": {"r²SCAN": 1.652, "HSE06": 1.649, "RPBE": 1.666}}, "host_crystal": {"primitive_cell_Å": ["3.9352 0.0000 0.0000", "-1.9676 3.4080 0.0000", "0.0000 0.0000 6.1270"], "supercell_matrices": {"120 sites": [[2, 4, 0], [2, -2, 0], [-1, -2, -2]], "70 sites": [[2, -1, 0], [-1, -3, -1], [1, 3, -1]]}}, "run_times": ["r²SCAN relaxation, force constants and local modes, in VASP, in the small cell (71 atoms): 25,695 s on 16 vCPUs (AMD EPYC).", "r²SCAN relaxation, force constants and local modes, in VASP, in the main cell (121 atoms): 27,292 s on 32 vCPUs (Intel Xeon).", "r²SCAN relaxation and displacements, in VASP, in the small cell (71 atoms): 4,940 s on 16 vCPUs (AMD EPYC).", "HSE06 relaxation and displacements, in VASP, in the small cell (71 atoms): 10,160 s on 32 vCPUs (AMD EPYC).", "PBEsol relaxation and displacements, in VASP, in the small cell (71 atoms): 2,322 s on 16 vCPUs (Intel Xeon).", "RPBE relaxation and displacements, in VASP, in the small cell (71 atoms): 1,615 s on 16 vCPUs (Intel Xeon).", "r²SCAN single point at another spin, in VASP, in the small cell (71 atoms): 464 s on 16 vCPUs (Intel Xeon)."]}